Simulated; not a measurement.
{"material": "P4/nmm Bi₂OS₂(001) on F-43m InSb(110)", "family": "junctions of semiconductors and insulators", "design": {"substrate": "InSb", "film": "Bi2OS2", "fit": 1}, "method": "One abrupt interface between two stoichiometric slabs in vacuum, at 0 K, with the film strained to the substrate. Indices are on the axes of each space group's standard setting. Each crystal was relaxed beforehand in r²SCAN+rVV10 in VASP. The learned potential PET-MAD ranked its faces and endings, and with D3 chose the arrangement, and but for magnetic metals and some other magnets set the film's thinning and inner displacements and each slab's far face, which DFT holds as they are. r²SCAN+rVV10 in our DFT code (PAW, 480 eV, dipole correction) relaxed up to 6 Å on each side of the interface, and the same atoms of each slab alone, for up to three pairs of endings. The values are those of the pair with the highest work of separation less the cost of its two cuts, which is the potential's less what the bare slabs gain in DFT. Band edges are those of the unstrained bulk crystals in HSE06, plus any spin–orbit shift, lined up by the atoms' potentials in each slab's middle, and followed to the interface along any field there. The spin–orbit shifts of InSb and Bi₂OS₂ are HSE06's own, on that build. They're how far the whole zone's edges move, against the mean potential, when the coupling is turned on.", "check_against_measurements": {"summary": "The valence offsets were compared with published measurements on 103 pairs, whatever face was measured, and the conduction offsets on 40, many of them derived from measured gaps. They were 0.91 and 0.93 eV off (root mean square). Half of the valence offsets were within 0.38 eV, but 19 missed by over 1 eV, and the worst by 3.9 eV. Sorted afterwards, those with a face that is said to be made neutral by a partly filled plane, or with a warning of a field, did no better than predicting no change, and those with a gap of over 6 eV were about 1.2 eV off. The work and the dipole are unchecked. About a fifth of the library was added after this comparison: most of its magnets, ordered alloys and semimetals, every crystal of over 24 atoms, and those with Pr, Nd or a noble gas.", "properties": {"valence offset": {"bar": "missed, with a mean error in a change of 0.92 eV, against a bar of 0.35 and 1.76 for predicting no change", "least_change_taken_as_resolved": "0.95 eV"}, "conduction offset": {"bar": "missed, with a mean error in a change of 0.70 eV, against a bar of 0.35 and 1.42 for predicting no change", "least_change_taken_as_resolved": "0.95 eV"}}}, "known_limit": "Our DFT code often warns that a k-mesh, which is shifted off Γ, lacks the crystal's symmetry. For 107 bulk crystals with that warning, the HSE06 gaps were within 0.1 eV of VASP's. Its effect on the slabs is untested.", "warnings": ["Nothing tests how far the two crystals would react in time, or whether this interface could be grown. Other faces, endings or oxygen contents can give very different values."], "caution": "Some of these results are doubtful; see the notes after them.", "substrate": {"formula": "InSb", "space_group": "F-43m", "lattice_lengths_A": [6.528, 6.528, 6.528], "face": "(110)", "cells_in_the_ending": 1, "outer_planes_before_relaxing": "InSb, InSb at 2.3 Å", "on_the_relaxed_bare_face": "each element's outermost atom lies at a depth of 0.0 Å for Sb and 0.8 Å for In", "hse06_gap_eV": 0.06, "r2scan_rvv10_gap_without_spin_orbit_coupling_eV": 0.09, "spin_orbit_coupling_included": true, "bare_ionisation_energy_eV": 4.56, "bare_electron_affinity_eV": 4.5}, "film": {"formula": "Bi2OS2", "space_group": "P4/nmm", "lattice_lengths_A": [3.951, 3.951, 13.92], "face": "(001)", "cells_in_the_ending": 1, "outer_planes_before_relaxing": "S, Bi at 0.4 Å, S at 2.9 Å", "on_the_relaxed_bare_face": "each element's outermost atom lies at a depth of 0.0 Å for S, 0.4 Å for Bi and 5.5 Å for O", "note": "The lattice lengths are the unstrained crystal's, and the bare levels the strained film's.", "hse06_gap_eV": 0.66, "r2scan_rvv10_gap_without_spin_orbit_coupling_eV": 1.16, "spin_orbit_coupling_included": true, "bare_ionisation_energy_eV": 5.47, "bare_electron_affinity_eV": 4.81}, "fit": "6 cells of Bi₂OS₂(001) on 3 of InSb(110), with [100] along [1-1-2], in 90.4 Å² and 180 atoms; the film is strained by +1.2% and −4.6% in the plane and +1.6% along its normal", "values": {"valence_offset_eV": -0.76, "conduction_offset_eV": -0.16, "work_of_separation_J_per_m2": 0.26, "shortest_distance_across_A": 3.56, "interface_dipole_eV": 0.14, "alignment": "a broken gap (type III), with the lower conduction edge in Bi₂OS₂ and the higher valence edge in InSb"}, "standard_errors": {}, "definitions": {"valence_offset_eV": "The film's valence edge less the substrate's.", "conduction_offset_eV": "The film's conduction edge less the substrate's.", "work_of_separation_J_per_m2": "The energy to part the interface into two relaxed slabs, with the film still strained.", "shortest_distance_across_A": "The shortest distance between an atom of the substrate and one of the film.", "interface_dipole_eV": "How far joining raises the film's levels against the substrate's, from where a common vacuum level puts them."}, "search": ["the learned potential PET-MAD, with D3's dispersion, relaxed 32 placings, and has a work of separation of 0.24 J/m² for this one", "InSb ends, before relaxing and in one cell of its face, in InSb, InSb at 2.3 Å", "Bi₂OS₂ ends, before relaxing and in one cell of its face, in S, Bi at 0.4 Å, S at 2.9 Å"], "other_endings": [], "bonding": "shortest distance across 3.56 Å (Bi–Sb, the film's atom first); contacts within 1.17 times their covalent radii and 0.7 Å of both atoms' shortest: none", "structure": {"cell_A": [[4.616, 6.528, 0.0], [-9.231, 6.528, 0.0], [0.0, 0.0, 64.0]], "symbols": "In Sb In Sb In Sb In Sb In Sb In Sb In Sb In Sb In Sb In Sb In Sb In Sb In Sb In Sb In Sb In Sb In Sb In Sb In Sb In Sb In Sb In Sb In Sb In Sb In Sb In Sb In Sb In Sb In Sb In Sb S Bi S Bi O O Bi S Bi S S Bi S Bi O O Bi S Bi S S Bi S Bi O O Bi S Bi S S Bi S Bi O O Bi S Bi S S Bi S Bi O O Bi S Bi S S Bi S Bi O O Bi S Bi S S Bi S Bi O O Bi S Bi S S Bi S Bi O O Bi S Bi S S Bi S Bi O O Bi S Bi S S Bi S Bi O O Bi S Bi S S Bi S Bi O O Bi S Bi S S Bi S Bi O O Bi S Bi S", "substrate_atoms": 60, "positions_from_the_learned_potential_A": [[-2.31, 10.26, 7.99], [-4.62, 11.63, 7.17], [-4.61, 6.47, 9.67], [-2.3, 8.11, 9.76], [-2.31, 9.79, 12.04], [-4.62, 11.42, 12.04], [-4.62, 6.53, 14.35], [-2.31, 8.16, 14.35], [-2.31, 9.79, 16.65], [-4.62, 11.42, 16.65], [-4.62, 6.53, 18.96], [-2.31, 8.16, 18.96], [-2.31, 9.79, 21.27], [-4.62, 11.42, 21.27], [-4.62, 6.53, 23.58], [-2.31, 8.16, 23.58], [-2.33, 9.71, 25.97], [-4.62, 11.37, 25.85], [-4.62, 6.96, 27.64], [-2.3, 8.29, 28.43], [2.3, 3.73, 7.99], [0.0, 5.1, 7.17], [-4.61, 13.0, 9.67], [-6.92, 8.11, 9.76], [2.31, 3.26, 12.04], [-0.0, 4.9, 12.04], [0.0, 0.0, 14.35], [-6.92, 8.16, 14.35], [-6.92, 9.79, 16.65], [-0.0, 4.9, 16.65], [0.0, 0.0, 18.96], [-6.92, 8.16, 18.96], [2.31, 3.26, 21.27], [-0.0, 4.9, 21.27], [0.0, 0.0, 23.58], [-6.92, 8.16, 23.58], [-6.92, 9.72, 25.95], [0.01, 4.83, 25.83], [0.0, 0.45, 27.65], [-6.9, 8.35, 28.43], [-2.31, 3.73, 7.99], [-4.62, 5.1, 7.17], [0.01, 6.47, 9.67], [2.31, 8.11, 9.76], [-2.31, 3.26, 12.04], [-4.62, 4.9, 12.04], [0.0, 6.53, 14.35], [-2.31, 1.63, 14.35], [-2.31, 3.26, 16.65], [-4.62, 4.9, 16.65], [0.0, 6.53, 18.96], [2.31, 8.16, 18.96], [-2.31, 3.26, 21.27], [-4.62, 4.9, 21.27], [0.0, 6.53, 23.58], [-2.31, 1.63, 23.58], [-2.31, 3.22, 25.95], [-4.64, 4.83, 25.84], [0.01, 6.96, 27.62], [-2.31, 1.81, 28.41], [-5.27, 3.98, 56.83], [-5.66, 6.7, 56.41], [-5.65, 6.7, 53.91], [-5.27, 3.98, 52.54], [-6.81, 5.06, 51.23], [-4.12, 5.61, 51.3], [-5.66, 6.7, 49.98], [-5.27, 3.98, 48.6], [-5.27, 3.98, 46.09], [-5.66, 6.7, 45.66], [-5.28, 3.97, 42.73], [-5.66, 6.69, 42.3], [-5.66, 6.7, 39.79], [-5.27, 3.98, 38.41], [-6.81, 5.06, 37.1], [-4.12, 5.61, 37.16], [-5.66, 6.7, 35.85], [-5.26, 3.98, 34.47], [-5.27, 3.98, 31.96], [-5.63, 6.69, 31.52], [-2.2, 1.8, 56.83], [-2.59, 4.52, 56.41], [-2.58, 4.52, 53.91], [-2.19, 1.8, 52.54], [-3.74, 2.89, 51.23], [-1.04, 3.43, 51.3], [-2.58, 4.52, 49.98], [-2.2, 1.8, 48.6], [-2.19, 1.8, 46.09], [-2.58, 4.52, 45.66], [-2.2, 1.79, 42.73], [-2.58, 4.52, 42.3], [-2.58, 4.52, 39.79], [-2.19, 1.8, 38.41], [-3.74, 2.89, 37.1], [-1.04, 3.43, 37.16], [-2.58, 4.52, 35.85], [-2.2, 1.79, 34.51], [-2.2, 1.81, 31.99], [-2.56, 4.56, 31.5], [-8.35, 6.15, 56.83], [0.49, 2.35, 56.41], [0.5, 2.35, 53.91], [-8.35, 6.15, 52.54], [-0.66, 0.71, 51.23], [-7.2, 7.78, 51.3], [0.5, 2.34, 49.98], [-8.35, 6.15, 48.6], [-8.35, 6.15, 46.09], [0.5, 2.34, 45.66], [-8.35, 6.15, 42.73], [0.49, 2.34, 42.3], [0.5, 2.34, 39.79], [-8.35, 6.15, 38.41], [-0.66, 0.71, 37.1], [-7.2, 7.78, 37.16], [0.5, 2.34, 35.85], [-8.35, 6.16, 34.5], [-8.36, 6.15, 32.0], [0.48, 2.36, 31.65], [-2.97, 7.24, 56.83], [-3.36, 9.96, 56.41], [-3.35, 9.96, 53.91], [-2.96, 7.24, 52.54], [-4.5, 8.33, 51.23], [-1.81, 8.87, 51.3], [-3.35, 9.96, 49.98], [-2.97, 7.24, 48.6], [-2.96, 7.24, 46.09], [-3.35, 9.96, 45.66], [-2.97, 7.23, 42.73], [-3.35, 9.96, 42.3], [-3.35, 9.96, 39.79], [-2.96, 7.24, 38.41], [-4.5, 8.33, 37.1], [-1.81, 8.87, 37.16], [-3.35, 9.96, 35.85], [-2.97, 7.24, 34.5], [-2.96, 7.25, 31.99], [-3.36, 10.0, 31.64], [0.11, 5.06, 56.83], [-0.28, 7.79, 56.41], [-0.27, 7.79, 53.91], [0.12, 5.07, 52.54], [-1.43, 6.15, 51.23], [1.27, 6.7, 51.3], [-0.27, 7.78, 49.98], [0.11, 5.06, 48.6], [0.11, 5.06, 46.09], [-0.27, 7.78, 45.66], [0.11, 5.06, 42.73], [-0.28, 7.78, 42.3], [-0.27, 7.78, 39.79], [0.12, 5.07, 38.41], [-1.43, 6.15, 37.1], [1.27, 6.7, 37.16], [-0.27, 7.78, 35.85], [0.11, 5.07, 34.48], [0.1, 5.05, 31.99], [-0.25, 7.78, 31.59], [-6.04, 9.42, 56.83], [2.8, 5.61, 56.41], [2.81, 5.61, 53.91], [-6.04, 9.42, 52.54], [1.65, 3.97, 51.23], [-4.89, 11.05, 51.3], [2.8, 5.61, 49.98], [-6.04, 9.41, 48.6], [-6.04, 9.42, 46.09], [2.8, 5.61, 45.66], [-6.05, 9.41, 42.73], [2.8, 5.6, 42.3], [2.8, 5.61, 39.79], [-6.04, 9.42, 38.41], [1.65, 3.97, 37.1], [-4.89, 11.05, 37.16], [2.8, 5.61, 35.85], [-6.04, 9.42, 34.48], [-6.06, 9.42, 31.97], [2.83, 5.62, 31.48]], "relaxed_positions_A": [[-2.31, 10.26, 7.99], [-4.62, 11.63, 7.17], [-4.61, 6.47, 9.67], [-2.3, 8.11, 9.76], [-2.31, 9.79, 12.04], [-4.62, 11.42, 12.04], [-4.62, 6.53, 14.35], [-2.31, 8.16, 14.35], [-2.31, 9.79, 16.65], [-4.62, 11.42, 16.65], [-4.62, 6.53, 18.96], [-2.31, 8.16, 18.96], [-2.31, 9.79, 21.27], [-4.62, 11.42, 21.27], [-4.62, 6.53, 23.58], [-2.31, 8.16, 23.58], [-2.33, 9.71, 25.96], [-4.62, 11.38, 25.86], [-4.62, 6.96, 27.67], [-2.29, 8.34, 28.44], [2.3, 3.73, 7.99], [0.0, 5.1, 7.17], [-4.61, 13.0, 9.67], [-6.92, 8.11, 9.76], [2.31, 3.26, 12.04], [0.0, 4.9, 12.04], [0.0, 0.0, 14.35], [-6.92, 8.16, 14.35], [-6.92, 9.79, 16.65], [0.0, 4.9, 16.65], [0.0, 0.0, 18.96], [-6.92, 8.16, 18.96], [2.31, 3.26, 21.27], [0.0, 4.9, 21.27], [0.0, 0.0, 23.58], [-6.92, 8.16, 23.58], [-6.93, 9.72, 25.95], [0.0, 4.83, 25.84], [0.01, 0.44, 27.69], [-6.9, 8.38, 28.44], [-2.31, 3.73, 7.99], [-4.62, 5.1, 7.17], [0.01, 6.47, 9.67], [2.31, 8.11, 9.76], [-2.31, 3.26, 12.04], [-4.62, 4.9, 12.04], [0.0, 6.53, 14.35], [-2.31, 1.63, 14.35], [-2.31, 3.26, 16.65], [-4.62, 4.9, 16.65], [0.0, 6.53, 18.96], [2.31, 8.16, 18.96], [-2.31, 3.26, 21.27], [-4.62, 4.9, 21.27], [0.0, 6.53, 23.58], [-2.31, 1.63, 23.58], [-2.32, 3.21, 25.95], [-4.63, 4.83, 25.85], [0.01, 6.95, 27.66], [-2.31, 1.82, 28.42], [-5.28, 3.98, 56.84], [-5.67, 6.7, 56.41], [-5.66, 6.7, 53.91], [-5.27, 3.98, 52.55], [-6.82, 5.07, 51.24], [-4.12, 5.61, 51.3], [-5.66, 6.7, 49.99], [-5.28, 3.98, 48.6], [-5.28, 3.98, 46.09], [-5.66, 6.7, 45.67], [-5.28, 3.98, 42.74], [-5.66, 6.7, 42.31], [-5.66, 6.7, 39.8], [-5.27, 3.98, 38.41], [-6.82, 5.07, 37.1], [-4.12, 5.61, 37.17], [-5.66, 6.7, 35.85], [-5.27, 3.99, 34.46], [-5.27, 3.97, 31.97], [-5.62, 6.69, 31.51], [-2.2, 1.81, 56.84], [-2.59, 4.53, 56.41], [-2.58, 4.53, 53.91], [-2.2, 1.81, 52.55], [-3.74, 2.89, 51.24], [-1.05, 3.44, 51.3], [-2.58, 4.53, 49.99], [-2.2, 1.81, 48.6], [-2.2, 1.81, 46.09], [-2.58, 4.53, 45.67], [-2.2, 1.8, 42.74], [-2.59, 4.52, 42.31], [-2.58, 4.53, 39.8], [-2.2, 1.81, 38.41], [-3.74, 2.89, 37.1], [-1.05, 3.44, 37.17], [-2.58, 4.53, 35.85], [-2.21, 1.8, 34.5], [-2.2, 1.81, 31.98], [-2.56, 4.56, 31.5], [-8.35, 6.16, 56.84], [0.49, 2.35, 56.41], [0.5, 2.35, 53.91], [-8.35, 6.16, 52.55], [-0.66, 0.72, 51.24], [-7.2, 7.79, 51.3], [0.49, 2.35, 49.99], [-8.35, 6.16, 48.6], [-8.35, 6.16, 46.09], [0.49, 2.35, 45.67], [-8.36, 6.15, 42.74], [0.49, 2.35, 42.31], [0.49, 2.35, 39.8], [-8.35, 6.16, 38.41], [-0.66, 0.72, 37.1], [-7.2, 7.79, 37.17], [0.49, 2.35, 35.85], [-8.36, 6.16, 34.49], [-8.36, 6.15, 32.0], [0.48, 2.36, 31.66], [-2.97, 7.25, 56.84], [-3.36, 9.97, 56.41], [-3.35, 9.97, 53.91], [-2.96, 7.25, 52.55], [-4.51, 8.33, 51.24], [-1.82, 8.88, 51.3], [-3.35, 9.97, 49.99], [-2.97, 7.24, 48.6], [-2.97, 7.25, 46.09], [-3.35, 9.96, 45.67], [-2.97, 7.24, 42.74], [-3.36, 9.96, 42.31], [-3.35, 9.97, 39.8], [-2.96, 7.25, 38.41], [-4.51, 8.33, 37.1], [-1.82, 8.88, 37.17], [-3.35, 9.97, 35.85], [-2.97, 7.24, 34.48], [-2.96, 7.24, 31.99], [-3.36, 10.0, 31.65], [0.11, 5.07, 56.84], [-0.28, 7.79, 56.41], [-0.27, 7.79, 53.91], [0.11, 5.07, 52.55], [-1.43, 6.16, 51.24], [1.26, 6.7, 51.3], [-0.28, 7.79, 49.99], [0.11, 5.07, 48.6], [0.11, 5.07, 46.09], [-0.28, 7.79, 45.67], [0.1, 5.06, 42.74], [-0.28, 7.79, 42.31], [-0.28, 7.79, 39.8], [0.11, 5.07, 38.41], [-1.43, 6.16, 37.1], [1.26, 6.7, 37.17], [-0.28, 7.79, 35.85], [0.11, 5.07, 34.48], [0.11, 5.06, 31.99], [-0.25, 7.78, 31.59], [-6.05, 9.42, 56.84], [2.79, 5.62, 56.41], [2.8, 5.62, 53.91], [-6.04, 9.42, 52.55], [1.65, 3.98, 51.24], [-4.89, 11.05, 51.3], [2.8, 5.61, 49.99], [-6.05, 9.42, 48.6], [-6.04, 9.42, 46.09], [2.8, 5.61, 45.67], [-6.05, 9.41, 42.74], [2.8, 5.61, 42.31], [2.8, 5.61, 39.8], [-6.04, 9.42, 38.41], [1.65, 3.98, 37.1], [-4.89, 11.05, 37.17], [2.8, 5.61, 35.85], [-6.05, 9.42, 34.46], [-6.05, 9.42, 31.96], [2.83, 5.62, 31.46]], "largest_force_eV_per_A": 0.024}, "notes_on_the_results": {"warnings": ["Spin–orbit coupling may close or invert InSb's gap, so its edges may be out by a few tenths of an eV.", "The gap is broken only by edges that were corrected afterwards, with no charge allowed to follow.", "The comparison with measurements had no search of the whole zone, and took every spin–orbit shift from r²SCAN, so it doesn't test how the edges of InSb and Bi₂OS₂ are found here."]}, "run_times": ["structure search with the learned potential PET-MAD and D3 (180 atoms): 277 s on 16 vCPUs (AMD EPYC).", "r²SCAN+rVV10 potentials and edges of a bulk crystal in our DFT code, 2 runs (2 to 10 atoms): 5 s each on 16 vCPUs (AMD EPYC).", "HSE06 band edges of a bulk crystal in our DFT code, 2 runs (2 to 10 atoms): 6 to 9 s each on 16 vCPUs (AMD EPYC).", "r²SCAN+rVV10 relaxation of a slab in our DFT code, 3 runs (60 to 180 atoms): 30 to 379 s each on 16 vCPUs (AMD EPYC).", "r²SCAN+rVV10 single point of a slab in our DFT code, 3 runs (60 to 180 atoms): 46 to 298 s each on 16 vCPUs (AMD EPYC, Intel Xeon).", "HSE06 band edges of InSb, at listed points and over the zone, in our DFT code (2 atoms): 8 s on 16 vCPUs (AMD EPYC).", "HSE06 band edges of InSb over the zone, without and with spin–orbit coupling, each started from r²SCAN, in our DFT code (2 atoms): 74 s on 16 vCPUs (Intel Xeon).", "HSE06 band edges of Bi₂OS₂, at listed points and over the zone, in our DFT code (10 atoms): 23 s on 16 vCPUs (Intel Xeon).", "HSE06 band edges of Bi₂OS₂ over the zone, without and with spin–orbit coupling, each started from r²SCAN, in our DFT code (10 atoms): 63 s on 16 vCPUs (Intel Xeon)."]}